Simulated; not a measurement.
{"material": "Fm-3m KCl(100) on P-43n Ag₃PO₄(100)", "family": "junctions of semiconductors and insulators", "design": {"substrate": "Ag3PO4", "film": "KCl", "fit": 1}, "method": "One abrupt interface between two stoichiometric slabs in vacuum, at 0 K, with the film strained to the substrate. Indices are on the axes of each space group's standard setting. Each crystal was relaxed beforehand in r²SCAN+rVV10 in VASP. The learned potential PET-MAD ranked its faces and endings, and with D3 chose the arrangement, and but for magnetic metals and some other magnets set the film's thinning and inner displacements and each slab's far face, which DFT holds as they are. r²SCAN+rVV10 in our DFT code (PAW, 480 eV, dipole correction) relaxed up to 6 Å on each side of the interface, and the same atoms of each slab alone, for up to three pairs of endings. The values are those of the pair with the highest work of separation less the cost of its two cuts, which is the potential's less what the bare slabs gain in DFT. Band edges are those of the unstrained bulk crystals in HSE06, plus any spin–orbit shift from r²SCAN in VASP, lined up by the atoms' potentials in each slab's middle, and followed to the interface along any field there.", "check_against_measurements": {"summary": "The valence offsets were compared with published measurements on 103 pairs, whatever face was measured, and the conduction offsets on 40, many of them derived from measured gaps. They were 0.91 and 0.93 eV off (root mean square). Half of the valence offsets were within 0.38 eV, but 19 missed by over 1 eV, and the worst by 3.9 eV. Sorted afterwards, those with a face that is said to be made neutral by a partly filled plane, or with a warning of a field, did no better than predicting no change, and those with a gap of over 6 eV were about 1.2 eV off. The work and the dipole are unchecked. About a fifth of the library was added after this comparison: most of its magnets, ordered alloys and semimetals, every crystal of over 24 atoms, and those with Pr, Nd or a noble gas.", "properties": {"valence offset": {"bar": "missed, with a mean error in a change of 0.92 eV, against a bar of 0.35 and 1.76 for predicting no change", "least_change_taken_as_resolved": "0.95 eV"}, "conduction offset": {"bar": "missed, with a mean error in a change of 0.70 eV, against a bar of 0.35 and 1.42 for predicting no change", "least_change_taken_as_resolved": "0.95 eV"}}}, "known_limit": "Our DFT code often warns that a k-mesh, which is shifted off Γ, lacks the crystal's symmetry. For 107 bulk crystals with that warning, the HSE06 gaps were within 0.1 eV of VASP's. Its effect on the slabs is untested.", "warnings": ["Nothing tests how far the two crystals would react in time, or whether this interface could be grown. Other faces, endings or oxygen contents can give very different values."], "caution": "Some of these results are doubtful; see the notes after them.", "substrate": {"formula": "Ag3PO4", "space_group": "P-43n", "lattice_lengths_A": [5.982, 5.982, 5.982], "face": "(100)", "cells_in_the_ending": 2, "outer_planes_before_relaxing": "Ag, O₄ at 0.6 Å, Ag₄P₂ at 1.5 Å, O₄ at 2.4 Å", "on_the_relaxed_bare_face": "each element's outermost atom lies at a depth of 0.0 Å for Ag, 0.1 Å for O and 1.0 Å for P", "hse06_gap_eV": 1.77, "r2scan_rvv10_gap_without_spin_orbit_coupling_eV": 0.56, "spin_orbit_coupling_included": true, "bare_ionisation_energy_eV": 6.78, "bare_electron_affinity_eV": 5.01}, "film": {"formula": "KCl", "space_group": "Fm-3m", "lattice_lengths_A": [6.24, 6.24, 6.24], "face": "(100)", "cells_in_the_ending": 1, "outer_planes_before_relaxing": "KCl, KCl at 3.1 Å", "on_the_relaxed_bare_face": "each element's outermost atom lies at a depth of 0.0 Å for Cl and 0.0 Å for K", "note": "The lattice lengths are the unstrained crystal's, and the bare levels the strained film's.", "hse06_gap_eV": 6.59, "r2scan_rvv10_gap_without_spin_orbit_coupling_eV": 5.81, "spin_orbit_coupling_included": false, "bare_ionisation_energy_eV": 7.05, "bare_electron_affinity_eV": 0.46}, "fit": "4 cells of KCl(100) on 2 of Ag₃PO₄(100), with [01-1] along [011], in 71.6 Å² and 176 atoms; the film is strained by −4.1% and −4.1% in the plane and +0.8% along its normal", "values": {"valence_offset_eV": -1.98, "conduction_offset_eV": 2.84, "work_of_separation_J_per_m2": 0.63, "shortest_distance_across_A": 2.52, "interface_dipole_eV": -1.71, "alignment": "straddling (type I), with the lower conduction edge in Ag₃PO₄ and the higher valence edge in Ag₃PO₄"}, "standard_errors": {}, "definitions": {"valence_offset_eV": "The film's valence edge less the substrate's.", "conduction_offset_eV": "The film's conduction edge less the substrate's.", "work_of_separation_J_per_m2": "The energy to part the interface into two relaxed slabs, with the film still strained.", "shortest_distance_across_A": "The shortest distance between an atom of the substrate and one of the film.", "interface_dipole_eV": "How far joining raises the film's levels against the substrate's, from where a common vacuum level puts them."}, "search": ["the learned potential PET-MAD, with D3's dispersion, relaxed 32 placings, and has a work of separation of 0.64 J/m² for this one", "Ag₃PO₄(100) is made neutral by a partly filled outer plane, and ends, before relaxing and in 2 cells of its face, in Ag, O₄ at 0.6 Å, Ag₄P₂ at 1.5 Å, O₄ at 2.4 Å", "KCl ends, before relaxing and in one cell of its face, in KCl, KCl at 3.1 Å"], "other_endings": [], "bonding": "shortest distance across 2.52 Å (Cl–Ag, the film's atom first); contacts within 1.17 times their covalent radii and 0.7 Å of both atoms' shortest: Cl–Ag 2.8 per nm² at 2.52–2.68 Å, K–O 5.6 per nm² at 2.52–2.69 Å, K–Ag 1.4 per nm² at 3.14 Å", "structure": {"cell_A": [[5.982, 5.982, 0.0], [-5.982, 5.982, 0.0], [0.0, 0.0, 56.0]], "symbols": "Ag O O O O Ag Ag P Ag Ag P O O O O Ag Ag O O O O Ag Ag P Ag Ag P O O O O Ag Ag O O O O Ag Ag P Ag Ag P O O O O Ag Ag O O O O Ag Ag P Ag Ag P O O O O Ag Ag O O O O Ag Ag P Ag Ag P O O O O Ag Ag O O O O Ag Ag P Ag Ag P O O O O Ag Ag O O O O Ag Ag P Ag Ag P O O O O Ag Ag O O O O Ag Ag P Ag Ag P O O O O Ag K Cl K Cl K Cl K Cl K Cl K Cl K Cl K Cl K Cl K Cl K Cl K Cl K Cl K Cl K Cl K Cl K Cl K Cl K Cl K Cl K Cl K Cl K Cl K Cl", "substrate_atoms": 128, "positions_from_the_learned_potential_A": [[2.97, 5.97, 7.42], [2.2, 4.0, 7.52], [-1.96, 8.13, 7.58], [1.96, 9.79, 7.59], [3.77, 7.93, 7.52], [-0.01, 10.33, 8.51], [0.01, 7.54, 8.51], [-2.92, 8.98, 8.38], [0.11, 4.35, 8.48], [-0.11, 1.56, 8.47], [2.92, 8.94, 8.39], [-2.1, 9.85, 9.4], [2.02, 2.11, 9.16], [-2.01, 3.83, 9.16], [2.1, 8.08, 9.42], [2.99, 5.97, 10.24], [-2.99, 5.97, 9.86], [0.89, 5.08, 10.62], [-0.94, 6.82, 10.62], [-5.04, 5.12, 10.63], [5.09, 6.86, 10.62], [-1.57, 8.96, 11.5], [1.49, 2.96, 11.41], [-5.95, 5.99, 11.51], [-1.59, 3.01, 11.41], [1.47, 8.96, 11.51], [-0.04, 5.95, 11.51], [-0.85, 11.07, 12.41], [0.9, 0.95, 12.4], [-0.91, 5.02, 12.4], [0.84, 6.85, 12.41], [2.99, 5.98, 13.01], [-2.99, 5.98, 13.01], [2.1, 3.88, 13.61], [-2.1, 8.08, 13.61], [-3.88, 3.88, 13.61], [-2.1, 2.1, 13.61], [-0.0, 10.47, 14.51], [0.0, 7.48, 14.51], [2.99, 2.99, 14.51], [-0.0, 4.49, 14.51], [0.0, 1.5, 14.51], [-2.99, 2.99, 14.51], [3.88, 3.88, 15.4], [-3.88, 8.08, 15.4], [-2.1, 3.88, 15.4], [2.1, 8.08, 15.4], [2.99, 5.98, 16.0], [-2.99, 5.98, 16.0], [0.89, 5.09, 16.6], [-0.89, 6.88, 16.6], [-5.09, 5.09, 16.6], [-0.89, 0.89, 16.6], [-1.5, 8.97, 17.5], [1.5, 2.99, 17.5], [0.0, 0.0, 17.5], [-1.5, 2.99, 17.5], [1.5, 8.97, 17.5], [0.0, 5.98, 17.5], [5.09, 5.09, 18.39], [0.89, 0.89, 18.39], [-0.89, 5.09, 18.39], [0.89, 6.88, 18.39], [2.99, 5.98, 18.99], [-2.99, 5.98, 18.99], [2.1, 3.88, 19.59], [-2.1, 8.08, 19.59], [-3.88, 3.88, 19.59], [-2.1, 2.1, 19.59], [-0.0, 10.47, 20.49], [0.0, 7.48, 20.49], [2.99, 2.99, 20.49], [-0.0, 4.49, 20.49], [0.0, 1.5, 20.49], [-2.99, 2.99, 20.49], [3.88, 3.88, 21.38], [-3.88, 8.08, 21.38], [-2.1, 3.88, 21.38], [2.1, 8.08, 21.38], [2.99, 5.98, 21.98], [-2.99, 5.98, 21.98], [0.89, 5.09, 22.58], [-0.89, 6.88, 22.58], [-5.09, 5.09, 22.58], [-0.89, 0.89, 22.58], [-1.5, 8.97, 23.48], [1.5, 2.99, 23.48], [0.0, 0.0, 23.48], [-1.5, 2.99, 23.48], [1.5, 8.97, 23.48], [0.0, 5.98, 23.48], [5.09, 5.09, 24.37], [0.89, 0.89, 24.37], [-0.89, 5.09, 24.37], [0.89, 6.88, 24.37], [2.99, 5.98, 24.97], [-2.99, 5.98, 24.97], [2.01, 3.92, 25.67], [-2.17, 8.13, 25.53], [2.07, 9.88, 25.66], [-2.11, 2.13, 25.55], [-0.06, 10.01, 26.45], [-0.05, 7.03, 26.43], [2.94, 2.98, 26.5], [-0.08, 4.07, 26.52], [-0.03, 1.05, 26.44], [2.96, 8.91, 26.5], [-2.12, 9.84, 27.4], [-3.9, 8.04, 27.39], [-2.14, 3.79, 27.46], [2.07, 7.98, 27.33], [2.84, 5.9, 28.04], [-3.05, 5.92, 27.73], [0.73, 5.09, 28.78], [-0.98, 6.94, 28.45], [0.81, 11.09, 28.59], [4.99, 6.92, 28.46], [-1.91, 8.95, 29.68], [0.87, 3.0, 29.31], [5.81, 6.01, 29.42], [-2.03, 2.99, 29.66], [0.95, 9.04, 29.31], [-0.16, 6.14, 29.51], [4.9, 5.15, 30.27], [0.73, 1.0, 30.28], [-1.17, 5.37, 30.41], [0.72, 7.12, 30.29], [-3.22, 6.15, 30.49], [-4.89, 5.18, 48.55], [4.09, 5.19, 48.58], [4.09, 5.19, 45.43], [-4.88, 5.19, 45.43], [-4.89, 5.18, 42.28], [4.08, 5.18, 42.28], [4.08, 5.18, 39.14], [-4.89, 5.18, 39.14], [-4.83, 5.16, 36.02], [4.16, 5.21, 35.96], [4.27, 5.27, 32.73], [-4.59, 5.09, 32.97], [-1.9, 8.18, 48.55], [1.09, 2.19, 48.58], [1.1, 2.2, 45.43], [-1.89, 8.18, 45.43], [-1.9, 8.17, 42.28], [1.09, 2.19, 42.28], [1.09, 2.19, 39.14], [-1.9, 8.17, 39.14], [-1.94, 8.21, 35.92], [1.04, 2.16, 35.94], [0.97, 2.12, 32.75], [-2.04, 8.23, 32.29], [-1.9, 2.19, 48.55], [1.09, 8.18, 48.58], [1.1, 8.18, 45.43], [-1.89, 2.2, 45.43], [-1.9, 2.19, 42.28], [1.09, 8.17, 42.28], [1.09, 8.17, 39.14], [-1.9, 2.19, 39.14], [-1.94, 2.21, 35.98], [1.05, 8.15, 35.92], [1.03, 8.04, 32.69], [-2.0, 2.33, 32.12], [1.09, 5.18, 48.55], [-1.9, 5.19, 48.58], [-1.89, 5.19, 45.43], [1.1, 5.19, 45.43], [1.09, 5.18, 42.28], [-1.9, 5.18, 42.28], [-1.9, 5.18, 39.14], [1.09, 5.18, 39.14], [1.17, 5.16, 36.1], [-1.84, 5.2, 36.06], [-1.58, 5.19, 33.02], [1.34, 5.06, 33.14]], "relaxed_positions_A": [[2.97, 5.97, 7.42], [2.2, 4.0, 7.52], [-1.96, 8.13, 7.58], [1.96, 9.79, 7.59], [3.77, 7.93, 7.52], [-0.01, 10.33, 8.51], [0.01, 7.54, 8.51], [-2.92, 8.98, 8.38], [0.11, 4.35, 8.48], [-0.11, 1.56, 8.47], [2.92, 8.94, 8.39], [-2.1, 9.85, 9.4], [2.02, 2.11, 9.16], [-2.01, 3.83, 9.16], [2.1, 8.08, 9.42], [2.99, 5.97, 10.24], [-2.99, 5.97, 9.86], [0.89, 5.08, 10.62], [-0.94, 6.82, 10.62], [-5.04, 5.12, 10.63], [5.09, 6.86, 10.62], [-1.57, 8.96, 11.5], [1.49, 2.96, 11.41], [-5.95, 5.99, 11.51], [-1.59, 3.01, 11.41], [1.47, 8.96, 11.51], [-0.04, 5.95, 11.51], [-0.85, 11.07, 12.41], [0.9, 0.95, 12.4], [-0.91, 5.02, 12.4], [0.84, 6.85, 12.41], [2.99, 5.98, 13.01], [-2.99, 5.98, 13.01], [2.1, 3.88, 13.61], [-2.1, 8.08, 13.61], [-3.88, 3.88, 13.61], [-2.1, 2.1, 13.61], [0.0, 10.47, 14.51], [0.0, 7.48, 14.51], [2.99, 2.99, 14.51], [0.0, 4.49, 14.51], [0.0, 1.5, 14.51], [-2.99, 2.99, 14.51], [3.88, 3.88, 15.4], [-3.88, 8.08, 15.4], [-2.1, 3.88, 15.4], [2.1, 8.08, 15.4], [2.99, 5.98, 16.0], [-2.99, 5.98, 16.0], [0.89, 5.09, 16.6], [-0.89, 6.88, 16.6], [-5.09, 5.09, 16.6], [-0.89, 0.89, 16.6], [-1.5, 8.97, 17.5], [1.5, 2.99, 17.5], [0.0, 0.0, 17.5], [-1.5, 2.99, 17.5], [1.5, 8.97, 17.5], [0.0, 5.98, 17.5], [5.09, 5.09, 18.39], [0.89, 0.89, 18.39], [-0.89, 5.09, 18.39], [0.89, 6.88, 18.39], [2.99, 5.98, 18.99], [-2.99, 5.98, 18.99], [2.1, 3.88, 19.59], [-2.1, 8.08, 19.59], [-3.88, 3.88, 19.59], [-2.1, 2.1, 19.59], [0.0, 10.47, 20.49], [0.0, 7.48, 20.49], [2.99, 2.99, 20.49], [0.0, 4.49, 20.49], [0.0, 1.5, 20.49], [-2.99, 2.99, 20.49], [3.88, 3.88, 21.38], [-3.88, 8.08, 21.38], [-2.1, 3.88, 21.38], [2.1, 8.08, 21.38], [2.99, 5.98, 21.98], [-2.99, 5.98, 21.98], [0.89, 5.09, 22.58], [-0.89, 6.88, 22.58], [-5.09, 5.09, 22.58], [-0.89, 0.89, 22.58], [-1.5, 8.97, 23.48], [1.5, 2.99, 23.48], [0.0, 0.0, 23.48], [-1.5, 2.99, 23.48], [1.5, 8.97, 23.48], [0.0, 5.98, 23.48], [5.09, 5.09, 24.37], [0.89, 0.89, 24.37], [-0.89, 5.09, 24.37], [0.89, 6.88, 24.37], [2.99, 5.98, 24.97], [-2.99, 5.98, 24.97], [2.0, 3.91, 25.68], [-2.18, 8.13, 25.53], [2.06, 9.88, 25.66], [-2.11, 2.13, 25.55], [-0.07, 10.09, 26.47], [-0.07, 7.09, 26.43], [2.93, 2.98, 26.51], [-0.08, 4.14, 26.54], [-0.03, 1.12, 26.44], [2.95, 8.91, 26.5], [-2.13, 9.83, 27.42], [-3.9, 8.03, 27.4], [-2.15, 3.78, 27.47], [2.06, 7.97, 27.33], [2.85, 5.9, 28.04], [-3.05, 5.92, 27.74], [0.74, 5.08, 28.79], [-0.97, 6.93, 28.45], [0.82, 11.08, 28.62], [5.01, 6.91, 28.45], [-1.95, 8.94, 29.66], [0.88, 2.99, 29.32], [5.81, 6.0, 29.43], [-2.03, 2.99, 29.64], [0.97, 9.02, 29.3], [-0.16, 6.12, 29.52], [4.88, 5.14, 30.26], [0.72, 0.99, 30.29], [-1.17, 5.37, 30.42], [0.72, 7.11, 30.3], [-3.22, 6.15, 30.5], [-4.88, 5.19, 48.55], [4.09, 5.19, 48.58], [4.1, 5.19, 45.43], [-4.88, 5.19, 45.43], [-4.89, 5.18, 42.28], [4.09, 5.18, 42.28], [4.09, 5.18, 39.14], [-4.89, 5.18, 39.14], [-4.83, 5.16, 36.01], [4.16, 5.22, 35.97], [4.27, 5.28, 32.7], [-4.59, 5.1, 32.98], [-1.89, 8.18, 48.55], [1.1, 2.2, 48.58], [1.11, 2.2, 45.43], [-1.89, 8.18, 45.43], [-1.89, 8.18, 42.28], [1.1, 2.19, 42.28], [1.1, 2.19, 39.14], [-1.89, 8.18, 39.14], [-1.94, 8.21, 35.88], [1.04, 2.16, 35.95], [0.97, 2.13, 32.72], [-2.04, 8.24, 32.24], [-1.89, 2.2, 48.55], [1.1, 8.18, 48.58], [1.11, 8.18, 45.43], [-1.89, 2.2, 45.43], [-1.89, 2.19, 42.28], [1.1, 8.18, 42.28], [1.1, 8.18, 39.14], [-1.89, 2.19, 39.14], [-1.95, 2.21, 35.97], [1.05, 8.15, 35.93], [1.04, 8.05, 32.66], [-2.0, 2.34, 32.07], [1.1, 5.19, 48.55], [-1.89, 5.19, 48.58], [-1.88, 5.19, 45.43], [1.1, 5.19, 45.43], [1.1, 5.18, 42.28], [-1.89, 5.18, 42.28], [-1.89, 5.18, 39.14], [1.1, 5.18, 39.14], [1.17, 5.16, 36.09], [-1.83, 5.21, 36.07], [-1.57, 5.2, 33.0], [1.35, 5.07, 33.14]], "largest_force_eV_per_A": 0.036}, "notes_on_the_results": {"warnings": ["Ag₃PO₄'s bare levels, and so the dipole, are those of its partly filled plane, and may be far from a real surface's. So may the line-up, where the crystals hardly bond."]}, "run_times": ["structure search with the learned potential PET-MAD and D3 (176 atoms): 539 s on 16 vCPUs (AMD EPYC).", "r²SCAN+rVV10 potentials and edges of a bulk crystal in our DFT code, 2 runs (2 to 16 atoms): 8 to 12 s each on 16 vCPUs (AMD EPYC, Intel Xeon).", "HSE06 band edges of a bulk crystal in our DFT code, 2 runs (2 to 16 atoms): 7 to 15 s each on 16 vCPUs (AMD EPYC).", "r²SCAN+rVV10 relaxation of a slab in our DFT code, 3 runs (48 to 176 atoms): 31 to 242 s each on 16 vCPUs (AMD EPYC).", "r²SCAN+rVV10 single point of a slab in our DFT code (176 atoms): 460 s on 60 vCPUs (Intel Xeon).", "r²SCAN+rVV10 single point of a slab in our DFT code, 2 runs (48 to 128 atoms): 50 to 253 s each on 16 vCPUs (AMD EPYC)."]}